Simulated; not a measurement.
{"formula": "CaP2N4", "space_group": "Cc", "property": "phonon spectrum", "method": {"name": "harmonic phonons by finite displacements in r²SCAN", "program": "The DFT code for the forces and phonopy 4.13 for the dynamical matrices, with our own scripts for the force constants, their interpolation and the sums", "known_error": "In our tests of r²SCAN on insulators without moments, the highest optical frequency at Γ, without any longitudinal shift, was typically 1.3% from the measured one (91 crystals) and the entropy at 298 K 1.2% (62), with nine in ten within about 6 and 4%, but one soft polar mode was 30% too low. Those tests had phonopy's usual interpolation, and not this one, which hasn't been tested against measurement. It's least sure for the softest sound waves, which it can make too stiff or too soft, and so for the displacements, above all in layers, chains or molecules."}, "notes": ["The force constants are from frozen waves at 6 distinct wavevectors, on a superlattice that is at least 10 Å across.", "The LO–TO splitting is from Born charges and ε∞ found by perturbation theory with r²SCAN.", "The optical frequencies at Γ are without the shift of the longitudinal modes.", "The sums over the modes are given whether or not the crystal survives to each temperature, and leave out anharmonicity and thermal expansion.", "An instability between the calculated wavevectors could be missed, as could a weak one to a uniform strain.", "The Debye temperature is that of a Debye spectrum with the same mean frequency, and can lie far from the usual one, which rests on the sound waves.", "Wavevectors q are in the reciprocal axes of the conventional cell. After ≡ comes the shortest equivalent one.", "The remaining notes are on the crystal's structure and ground state.", "The gap in r²SCAN is typically 20 to 30% too narrow, by our tests."], "caution": "The crystal's structure or ground state is in some doubt; see the notes after the results.", "values": {"has_imaginary_modes": false, "highest_frequency_cm-1": 1248, "optical_frequencies_at_gamma_cm-1": [119, 133, 159, 194, 215, 222, 246, 259, 285, 328, 358, 370, 394, 398, 409, 447, 466, 470, 506, 514, 522, 566, 658, 672, 751, 770, 771, 819, 819, 852, 880, 901, 906, 918, 1012, 1049, 1071, 1137, 1232], "highest_longitudinal_frequency_at_gamma_cm-1": 1246, "frequencies_at_zone_boundary_cm-1": {"q = (1/2, 1/2, 0)": [80, 95, 121, 125, 172, 187, 213, 234, 244, 251, 285, 300, 317, 357, 361, 387, 392, 419, 431, 459, 476, 506, 525, 547, 574, 616, 696, 725, 763, 780, 810, 826, 842, 894, 903, 907, 949, 1012, 1052, 1103, 1236, 1247], "q = (1, 0, 0) ≡ (0, 1, 0)": [103, 113, 126, 134, 149, 162, 198, 213, 219, 253, 273, 287, 308, 324, 361, 380, 398, 415, 430, 449, 494, 523, 537, 558, 558, 614, 721, 727, 777, 788, 829, 835, 847, 895, 905, 915, 928, 1021, 1085, 1104, 1165, 1248], "q = (1/2, 1/2, 1/2)": [103, 111, 125, 147, 158, 171, 209, 224, 243, 252, 258, 283, 314, 334, 355, 381, 409, 440, 455, 467, 494, 518, 522, 535, 562, 618, 688, 735, 760, 795, 803, 830, 849, 875, 895, 922, 1007, 1050, 1070, 1098, 1139, 1231], "q = (1, 0, 1/2)": [106, 106, 165, 165, 188, 188, 221, 221, 252, 252, 276, 276, 332, 332, 367, 367, 404, 404, 469, 469, 510, 510, 542, 542, 584, 584, 699, 699, 761, 761, 804, 804, 879, 879, 910, 910, 998, 998, 1081, 1081, 1230, 1230], "q = (0, 0, 1/2)": [111, 111, 150, 150, 199, 199, 213, 213, 270, 270, 307, 307, 328, 328, 369, 369, 395, 395, 454, 454, 510, 510, 530, 530, 590, 590, 701, 701, 758, 758, 818, 818, 868, 868, 917, 917, 1001, 1001, 1082, 1082, 1229, 1229]}, "dispersion_cm-1": {"(ζ, 0, 0)": {"ζ = 0": [0, 0, 0, 119, 134, 160, 194, 215, 222, 255, 259, 294, 328, 358, 372, 395, 409, 424, 447, 468, 470, 506, 522, 539, 566, 666, 672, 751, 771, 772, 819, 819, 852, 880, 905, 910, 935, 1012, 1049, 1129, 1227, 1232], "ζ = 1/2*": [85, 92, 125, 128, 183, 184, 212, 213, 252, 260, 284, 289, 323, 341, 382, 385, 386, 433, 438, 451, 457, 512, 532, 554, 560, 622, 690, 729, 763, 779, 810, 825, 844, 895, 901, 905, 951, 1013, 1053, 1102, 1239, 1244], "ζ = 1": [103, 113, 126, 134, 149, 162, 198, 213, 219, 253, 273, 287, 308, 324, 361, 380, 398, 415, 430, 449, 494, 523, 537, 558, 558, 614, 721, 727, 777, 788, 829, 835, 847, 895, 905, 915, 928, 1021, 1085, 1104, 1165, 1248]}, "(0, ζ, 0)": {"ζ = 0": [0, 0, 0, 133, 149, 159, 205, 215, 223, 246, 259, 285, 328, 359, 370, 394, 398, 413, 449, 466, 503, 506, 514, 523, 573, 658, 672, 757, 770, 781, 819, 841, 852, 901, 906, 918, 927, 1015, 1071, 1137, 1152, 1246], "ζ = 1/2*": [63, 78, 95, 136, 146, 164, 199, 216, 219, 248, 265, 285, 315, 350, 359, 388, 395, 429, 442, 444, 503, 515, 524, 534, 572, 629, 703, 741, 767, 795, 817, 842, 849, 899, 906, 916, 927, 1018, 1076, 1120, 1160, 1247], "ζ = 1": [103, 113, 126, 134, 149, 162, 198, 213, 219, 253, 273, 287, 308, 324, 361, 380, 398, 415, 430, 449, 494, 523, 537, 558, 558, 614, 721, 727, 777, 788, 829, 835, 847, 895, 905, 915, 928, 1021, 1085, 1104, 1165, 1248]}, "(0, 0, ζ)": {"ζ = 0": [0, 0, 0, 119, 141, 165, 194, 222, 222, 250, 259, 293, 328, 358, 371, 396, 409, 414, 447, 468, 470, 509, 522, 539, 566, 658, 672, 751, 771, 773, 819, 847, 852, 880, 902, 913, 965, 1012, 1049, 1130, 1196, 1232], "ζ = 1/4*": [94, 99, 115, 145, 174, 186, 203, 229, 238, 253, 259, 296, 321, 350, 363, 396, 400, 428, 434, 464, 466, 515, 529, 554, 557, 648, 662, 732, 766, 773, 813, 837, 848, 890, 895, 924, 973, 1013, 1061, 1113, 1205, 1236], "ζ = 1/2": [111, 111, 150, 150, 199, 199, 213, 213, 270, 270, 307, 307, 328, 328, 369, 369, 395, 395, 454, 454, 510, 510, 530, 530, 590, 590, 701, 701, 758, 758, 818, 818, 868, 868, 917, 917, 1001, 1001, 1082, 1082, 1229, 1229]}}, "density_of_states": {"bin_width_cm-1": 100, "percent_of_modes": [2, 12, 13, 11, 11, 10, 4, 8, 10, 6, 6, 2, 3]}, "mean_frequency_cm-1": 558, "mean_frequency_by_element_cm-1": {"Ca": 196, "P": 579, "N": 639}, "debye_temperature_of_the_mean_frequency_K": 1071, "widest_gap_cm-1": 0, "zero_point_energy_meV_per_atom": 103.8, "vibrational_free_energy_meV_per_atom": {"50 K": 104, "100 K": 103, "200 K": 98, "298 K": 88, "600 K": 27, "1000 K": -102}, "vibrational_entropy_J_per_K_mol_atoms": {"50 K": 0.5, "100 K": 2.5, "200 K": 7.6, "298 K": 12.6, "600 K": 25.2, "1000 K": 36.5}, "isochoric_heat_capacity_J_per_K_mol_atoms": {"50 K": 1.4, "100 K": 4.7, "200 K": 10.4, "298 K": 14.6, "600 K": 20.9, "1000 K": 23.3}, "isochoric_specific_heat_at_298_K_J_per_g_K": 0.648, "mean_on_site_force_constant_N_per_m": {"Ca": 110, "P": 760, "N": 421}, "rms_displacement_along_one_axis_at_298_K_Å": {"Ca": 0.09, "P": 0.058, "N": 0.074}, "rms_displacement_along_one_axis_at_0_K_Å": {"Ca": 0.051, "P": 0.037, "N": 0.052}, "rms_displacement_by_axis_at_298_K_Å": {"Ca": {"a": 0.076, "b": 0.102, "c": 0.093}, "P": {"a": 0.058, "b": 0.059, "c": 0.056}, "N": {"a": 0.07, "b": 0.078, "c": 0.072}}}, "structure": {"cell": {"a": 6.896, "b": 11.502, "c": 5.325, "beta": 129.46}, "sites": [["Ca", "4a", 0, 0.1299, 0], ["P", "4a", 0.0099, 0.4793, 0.1313], ["P", "4a", 0.3095, 0.1853, 0.7864], ["N", "4a", 0.0294, 0.2367, 0.591], ["N", "4a", 0.1848, 0.492, 0.0233], ["N", "4a", 0.2685, 0.0626, 0.9044], ["N", "4a", 0.3978, 0.1561, 0.5649]], "relaxed_in": "r²SCAN", "starting_structure": "a guess, made by putting other elements into another crystal's structure, and relaxing or resizing it with learned potentials"}, "ground_state": {"method": "r²SCAN", "program": "dft", "energy_above_hull_meV_per_atom": 77, "magnetic_order": "none"}, "notes_on_the_results": {"notes": ["For the interpolation, each force constant, apart from the dipoles' part, which is summed by Ewald's method, is shared among its pair's periodic images, with weights that fall as the seventh power of their distance, and the shares are then adjusted to meet Born and Huang's conditions of rotational invariance and zero stress. That leaves the modes at the superlattice's own wavevectors as they were calculated.", "The zone's boundary is listed only where a wave doubles the cell. The softest mode there has 43% of its kinetic energy on Ca, 33% on N and 24% on P. Ca moves furthest.", "The spectrum has no gap wider than 6 cm⁻¹.", "The dispersion's lines are in the reciprocal axes of the conventional cell, and run from Γ up to the wave that doubles the primitive cell. A point with * is interpolated, which is least sure for the lowest branches, and can make a real mode imaginary, or an imaginary one real. At ζ = 0 the longitudinal modes have their shift for that direction.", "The remaining notes are on the crystal's structure and ground state.", "The crystal lies 77 meV per atom above another structure of this formula, one from our own calculations in space group Ama2."]}, "run_times": {"this_property": ["r²SCAN single point, 43 runs (14 atoms, 72 k-points): 14 to 17 s each on 4 vCPUs (AMD EPYC), summing to 11 min.", "r²SCAN single point, 147 runs (28 atoms, 36 k-points): 7 to 12 s each on 16 vCPUs, summing to 22 min.", "r²SCAN DFPT permittivity and Born charges with their ground state (14 atoms, 60 k-points, further k-points of its own for the field's response): 15 s on 16 vCPUs (AMD EPYC).", "phonopy, phonon spectrum and thermal properties from given force constants (14 atoms): 20 s on 4 vCPUs (Intel Xeon).", "phonopy, phonon spectrum and thermal properties from given force constants (14 atoms): 59 s on 1 vCPU (Intel Xeon).", "phonopy, phonon density of states from given force constants (14 atoms): 25 s on 1 vCPU (Intel Xeon).", "phonopy, phonon dispersion from given force constants (14 atoms): 1 s on 1 vCPU (Intel Xeon).", "Together these used 6.8 vCPU-hours."]}}